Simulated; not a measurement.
{"material": "P4mm PbTiO₃(100) on F-43m GaP(110)", "family": "junctions of semiconductors and insulators", "design": {"substrate": "GaP", "film": "PbTiO3", "fit": 1}, "method": "One abrupt interface between two stoichiometric slabs in vacuum, at 0 K, with the film strained to the substrate. Each crystal was relaxed beforehand in r²SCAN+rVV10 in VASP. The learned potential PET-MAD ranked its faces and endings, and with D3 chose the arrangement, and but for a ferromagnet set the film's thinning and inner displacements and each slab's far face, which DFT holds as they are. r²SCAN+rVV10 in our DFT code (PAW, 480 eV, dipole correction) relaxed up to 6 Å on each side of the interface, and the same atoms of each slab alone, for up to three pairs of endings. The values are those of the pair with the highest work of separation less what its two cuts cost in the potential. Band edges are those of the unstrained bulk crystals in HSE06, plus any spin–orbit shift from r²SCAN in VASP, lined up by the atoms' potentials in each slab's middle, and followed to the interface along any field there.", "check_against_measurements": {"summary": "The valence offsets were compared with published measurements on 103 pairs, whatever face was measured, and the conduction offsets on 40, many of them derived from measured gaps. They were 0.91 and 0.93 eV off (root mean square). Half of the valence offsets were within 0.38 eV, but 19 missed by over 1 eV, and the worst by 3.9 eV. Sorted afterwards, those with a face that is said to be made neutral by a partly filled plane, or with a warning of a field, did no better than predicting no change, and those with a gap of over 6 eV were about 1.2 eV off. The work and the dipole are unchecked. About a fifth of the library was added after this comparison: most of its magnets, ordered alloys and semimetals, every crystal of over 24 atoms, and those with Pr, Nd or a noble gas.", "properties": {"valence offset": {"bar": "missed, with a mean error in a change of 0.92 eV, against a bar of 0.35 and 1.76 for predicting no change", "least_change_taken_as_resolved": "0.95 eV"}, "conduction offset": {"bar": "missed, with a mean error in a change of 0.70 eV, against a bar of 0.35 and 1.42 for predicting no change", "least_change_taken_as_resolved": "0.95 eV"}}}, "known_limit": "Where a line on other endings gives only their values, their warnings weren't printed. Such an ending may have a field, charge in its bands, next to no gap or rearranged atoms, as about half of those in a test of junctions did. Our DFT code often warns that a k-mesh, which is shifted off Γ, lacks the crystal's symmetry. For 107 bulk crystals with that warning, the HSE06 gaps were within 0.1 eV of VASP's. Its effect on the slabs is untested.", "warnings": ["Nothing tests whether the two crystals would react, or whether this interface could be grown. Other faces, endings or oxygen contents can give very different values."], "substrate": {"formula": "GaP", "space_group": "F-43m", "lattice_lengths_A": [5.434, 5.434, 5.434], "face": "(110)", "cells_in_the_ending": 1, "outer_planes_before_relaxing": "GaP, GaP at 1.9 Å", "hse06_gap_eV": 2.21, "spin_orbit_coupling_included": true, "bare_ionisation_energy_eV": 5.75, "bare_electron_affinity_eV": 3.54}, "film": {"formula": "PbTiO3", "space_group": "P4mm", "lattice_lengths_A": [3.895, 3.895, 4.133], "face": "(100)", "cells_in_the_ending": 1, "outer_planes_before_relaxing": "TiO₂, PbO at 1.9 Å", "hse06_gap_eV": 2.86, "spin_orbit_coupling_included": true, "bare_ionisation_energy_eV": 6.22, "bare_electron_affinity_eV": 3.36}, "fit": "4 cells of PbTiO₃(100) on 3 of GaP(110), with [010] along [1-10], in 62.6 Å² and 160 atoms; the film is strained by −1.4% and −1.4% in the plane and +1.5% along its normal", "values": {"valence_offset_eV": -0.77, "conduction_offset_eV": -0.12, "work_of_separation_J_per_m2": 0.72, "shortest_distance_across_A": 1.95, "interface_dipole_eV": -0.3, "alignment": "between types I and II, as the two conduction edges are nearly level"}, "standard_errors": {}, "definitions": {"valence_offset_eV": "The film's valence edge less the substrate's.", "conduction_offset_eV": "The film's conduction edge less the substrate's.", "work_of_separation_J_per_m2": "The energy to part the interface into two relaxed slabs, with the film still strained.", "shortest_distance_across_A": "The shortest distance between an atom of the substrate and one of the film.", "interface_dipole_eV": "How far joining raises the film's levels against the substrate's, from where a common vacuum level puts them."}, "search": ["the learned potential PET-MAD, with D3's dispersion, relaxed 32 placings of 2 pairs of endings, and has a work of separation of 0.69 J/m² for this one", "GaP ends, before relaxing and in one cell of its face, in GaP, GaP at 1.9 Å", "PbTiO₃ ends, before relaxing and in one cell of its face, in TiO₂, PbO at 1.9 Å"], "other_endings": ["in the same DFT with PbTiO₃ ending in PbO, TiO₂ at 1.9 Å, which ranks 0.26 J/m² behind: valence offset −0.66 eV, conduction offset −0.02 eV, dipole −1.36 eV and work of separation 0.47 J/m²"], "bonding": "shortest distance across 1.95 Å (O–Ga, the film's atom first); contacts within 1.17 times their covalent radii and 0.7 Å of both atoms' shortest: O–Ga 1.6 per nm² at 1.95 Å, Ti–P 4.8 per nm² at 2.66–2.82 Å", "structure": {"cell_A": [[3.843, 0.0, 0.0], [0.0, 16.303, 0.0], [0.0, 0.0, 51.2]], "symbols": "Ga P Ga P Ga P Ga P Ga P Ga P Ga P Ga P Ga P Ga P Ga P Ga P Ga P Ga P Ga P Ga P Ga P Ga P Ga P Ga P Ga P Ga P Ga P Ga P Ga P Ga P Ga P Ga P Ga P Ga P Pb O Ti O O Pb O Ti O O Pb O Ti O O Pb O Ti O O Pb O Ti O O Pb O Ti O O Pb O Ti O O Pb O Ti O O Pb O Ti O O Pb O Ti O O Pb O Ti O O Pb O Ti O O Pb O Ti O O Pb O Ti O O Pb O Ti O O Pb O Ti O O Pb O Ti O O Pb O Ti O O Pb O Ti O O Pb O Ti O O", "substrate_atoms": 60, "positions_from_the_learned_potential_A": [[1.92, 2.34, 7.35], [3.84, 1.2, 6.75], [3.84, 0.0, 8.8], [1.92, 4.08, 8.89], [1.92, 2.7, 10.82], [3.84, 1.34, 10.78], [0.0, 0.0, 12.71], [1.92, 4.08, 12.71], [1.92, 2.72, 14.64], [0.0, 1.36, 14.64], [0.0, 0.0, 16.56], [1.92, 4.08, 16.56], [1.92, 2.72, 18.48], [0.0, 1.36, 18.48], [0.0, 16.22, 20.34], [1.92, 4.11, 20.34], [1.92, 2.77, 22.24], [3.84, 1.47, 22.14], [0.0, 16.16, 23.71], [1.92, 4.02, 24.23], [1.92, 7.77, 7.35], [3.84, 6.64, 6.75], [3.84, 5.44, 8.8], [1.92, 9.51, 8.89], [1.92, 8.14, 10.82], [3.84, 6.77, 10.78], [0.0, 5.43, 12.71], [1.92, 9.51, 12.71], [1.92, 8.15, 14.64], [0.0, 6.79, 14.64], [0.0, 5.43, 16.56], [1.92, 9.51, 16.56], [1.92, 8.15, 18.48], [0.0, 6.79, 18.48], [0.0, 5.44, 20.34], [1.92, 9.55, 20.38], [1.92, 8.21, 22.29], [3.84, 6.85, 22.21], [3.84, 5.19, 23.77], [1.92, 9.12, 24.4], [1.92, 13.21, 7.35], [3.84, 12.07, 6.75], [3.84, 10.87, 8.8], [1.92, 14.95, 8.89], [1.92, 13.57, 10.82], [3.84, 12.2, 10.78], [0.0, 10.87, 12.71], [1.92, 14.94, 12.71], [1.92, 13.59, 14.64], [0.0, 12.23, 14.64], [0.0, 10.87, 16.56], [1.92, 14.94, 16.56], [1.92, 13.59, 18.48], [0.0, 12.23, 18.48], [3.84, 10.91, 20.47], [1.92, 14.85, 20.48], [1.92, 13.45, 22.49], [3.84, 12.08, 22.57], [3.84, 10.46, 24.45], [1.92, 15.07, 24.27], [0.0, 14.01, 44.45], [1.91, 11.33, 44.45], [1.92, 11.66, 42.58], [1.91, 13.44, 42.57], [3.84, 11.31, 42.55], [3.84, 13.85, 40.54], [1.91, 11.35, 40.56], [1.92, 11.66, 38.61], [1.92, 13.42, 38.61], [3.84, 11.33, 38.61], [3.83, 13.85, 36.63], [1.92, 11.35, 36.63], [1.92, 11.66, 34.66], [1.92, 13.42, 34.66], [3.84, 11.33, 34.65], [3.83, 13.85, 32.68], [1.92, 11.35, 32.68], [1.92, 11.68, 30.74], [1.92, 13.43, 30.75], [3.84, 11.33, 30.72], [3.84, 13.85, 28.68], [1.91, 11.45, 28.73], [1.92, 11.61, 26.9], [1.92, 13.35, 26.88], [3.84, 11.34, 26.21], [0.0, 9.93, 44.45], [1.91, 7.26, 44.45], [1.92, 7.59, 42.58], [1.91, 9.37, 42.57], [3.84, 7.23, 42.55], [3.84, 9.77, 40.54], [1.91, 7.27, 40.56], [1.92, 7.58, 38.61], [1.92, 9.34, 38.61], [3.84, 7.25, 38.61], [3.83, 9.78, 36.63], [1.92, 7.27, 36.63], [1.92, 7.58, 34.66], [1.92, 9.34, 34.66], [3.84, 7.25, 34.65], [3.83, 9.78, 32.68], [1.92, 7.27, 32.68], [1.92, 7.5, 30.7], [1.91, 9.33, 30.67], [3.84, 7.31, 30.72], [0.01, 9.57, 28.92], [1.91, 7.32, 28.73], [1.92, 7.71, 26.83], [1.91, 9.45, 27.13], [3.83, 7.37, 26.68], [0.0, 5.85, 44.45], [1.91, 3.18, 44.45], [1.92, 3.51, 42.58], [1.91, 5.29, 42.57], [3.84, 3.16, 42.55], [3.84, 5.7, 40.54], [1.91, 3.2, 40.56], [1.92, 3.51, 38.61], [1.92, 5.27, 38.61], [3.84, 3.18, 38.61], [3.83, 5.7, 36.63], [1.92, 3.2, 36.63], [1.92, 3.51, 34.66], [1.92, 5.27, 34.66], [3.84, 3.18, 34.65], [3.83, 5.7, 32.68], [1.92, 3.2, 32.68], [1.91, 3.52, 30.72], [1.91, 5.3, 30.72], [3.84, 3.21, 30.73], [3.83, 5.6, 28.5], [1.91, 3.2, 28.76], [1.9, 3.48, 26.85], [1.91, 5.27, 26.9], [3.84, 3.24, 26.82], [0.0, 1.78, 44.45], [1.91, 15.41, 44.45], [1.92, 15.74, 42.58], [1.91, 1.21, 42.57], [3.84, 15.38, 42.55], [3.84, 1.62, 40.54], [1.91, 15.43, 40.56], [1.92, 15.74, 38.61], [1.92, 1.19, 38.61], [3.84, 15.41, 38.61], [3.83, 1.62, 36.63], [1.92, 15.42, 36.63], [1.92, 15.74, 34.66], [1.92, 1.19, 34.66], [3.84, 15.41, 34.65], [3.83, 1.62, 32.68], [1.92, 15.42, 32.68], [1.91, 15.75, 30.73], [1.92, 1.21, 30.73], [3.84, 15.42, 30.74], [3.83, 1.56, 28.65], [1.92, 15.45, 28.77], [1.91, 15.73, 26.85], [1.91, 1.19, 26.78], [3.84, 15.46, 26.86]], "relaxed_positions_A": [[1.92, 2.34, 7.35], [3.84, 1.2, 6.75], [3.84, 0.0, 8.8], [1.92, 4.08, 8.89], [1.92, 2.7, 10.82], [3.84, 1.34, 10.78], [0.0, 0.0, 12.71], [1.92, 4.08, 12.71], [1.92, 2.72, 14.64], [0.0, 1.36, 14.64], [0.0, 0.0, 16.56], [1.92, 4.08, 16.56], [1.92, 2.72, 18.48], [0.0, 1.36, 18.48], [-0.0, 16.24, 20.37], [1.92, 4.1, 20.36], [1.92, 2.77, 22.28], [3.84, 1.45, 22.2], [-0.0, 16.11, 23.77], [1.92, 4.02, 24.26], [1.92, 7.77, 7.35], [3.84, 6.64, 6.75], [3.84, 5.44, 8.8], [1.92, 9.51, 8.89], [1.92, 8.14, 10.82], [3.84, 6.77, 10.78], [0.0, 5.43, 12.71], [1.92, 9.51, 12.71], [1.92, 8.15, 14.64], [0.0, 6.79, 14.64], [0.0, 5.43, 16.56], [1.92, 9.51, 16.56], [1.92, 8.15, 18.48], [0.0, 6.79, 18.48], [-0.0, 5.44, 20.36], [1.92, 9.55, 20.38], [1.92, 8.21, 22.29], [3.84, 6.85, 22.23], [3.84, 5.23, 23.84], [1.92, 9.13, 24.4], [1.92, 13.21, 7.35], [3.84, 12.07, 6.75], [3.84, 10.87, 8.8], [1.92, 14.95, 8.89], [1.92, 13.57, 10.82], [3.84, 12.2, 10.78], [0.0, 10.87, 12.71], [1.92, 14.94, 12.71], [1.92, 13.59, 14.64], [0.0, 12.23, 14.64], [0.0, 10.87, 16.56], [1.92, 14.94, 16.56], [1.92, 13.59, 18.48], [0.0, 12.23, 18.48], [3.84, 10.91, 20.47], [1.92, 14.85, 20.48], [1.92, 13.45, 22.47], [3.84, 12.08, 22.56], [3.84, 10.47, 24.48], [1.92, 14.99, 24.29], [0.0, 14.02, 44.46], [1.92, 11.34, 44.46], [1.92, 11.68, 42.59], [1.91, 13.45, 42.59], [3.84, 11.32, 42.56], [3.84, 13.86, 40.55], [1.92, 11.36, 40.57], [1.92, 11.67, 38.62], [1.92, 13.43, 38.62], [3.84, 11.34, 38.62], [3.84, 13.86, 36.64], [1.92, 11.36, 36.64], [1.92, 11.67, 34.67], [1.92, 13.43, 34.67], [3.84, 11.34, 34.67], [3.84, 13.86, 32.69], [1.92, 11.36, 32.69], [1.92, 11.68, 30.75], [1.92, 13.44, 30.75], [3.84, 11.35, 30.72], [3.84, 13.86, 28.69], [1.92, 11.46, 28.73], [1.92, 11.62, 26.9], [1.92, 13.35, 26.9], [3.84, 11.36, 26.21], [0.0, 9.94, 44.46], [1.92, 7.27, 44.46], [1.92, 7.6, 42.59], [1.91, 9.38, 42.59], [3.84, 7.24, 42.56], [3.84, 9.78, 40.55], [1.92, 7.29, 40.57], [1.92, 7.6, 38.62], [1.92, 9.36, 38.62], [3.84, 7.27, 38.62], [3.84, 9.79, 36.64], [1.92, 7.29, 36.64], [1.92, 7.6, 34.67], [1.92, 9.36, 34.67], [3.84, 7.27, 34.67], [3.84, 9.79, 32.69], [1.92, 7.29, 32.69], [1.92, 7.52, 30.73], [1.92, 9.34, 30.68], [3.84, 7.33, 30.72], [-0.0, 9.56, 28.92], [1.92, 7.34, 28.73], [1.92, 7.71, 26.84], [1.92, 9.46, 27.1], [3.84, 7.37, 26.67], [0.0, 5.87, 44.46], [1.92, 3.19, 44.46], [1.92, 3.52, 42.59], [1.91, 5.3, 42.59], [3.84, 3.17, 42.56], [3.84, 5.71, 40.55], [1.92, 3.21, 40.57], [1.92, 3.52, 38.62], [1.92, 5.28, 38.62], [3.84, 3.19, 38.62], [3.84, 5.71, 36.64], [1.92, 3.21, 36.64], [1.92, 3.52, 34.67], [1.92, 5.28, 34.67], [3.84, 3.19, 34.67], [3.84, 5.71, 32.69], [1.92, 3.21, 32.69], [1.92, 3.53, 30.73], [1.92, 5.32, 30.73], [3.84, 3.23, 30.74], [3.84, 5.61, 28.51], [1.92, 3.22, 28.77], [1.91, 3.5, 26.86], [1.92, 5.29, 26.89], [3.84, 3.27, 26.83], [0.0, 1.79, 44.46], [1.92, 15.42, 44.46], [1.92, 15.75, 42.59], [1.91, 1.23, 42.59], [3.84, 15.4, 42.56], [3.84, 1.63, 40.55], [1.92, 15.44, 40.57], [1.92, 15.75, 38.62], [1.92, 1.2, 38.62], [3.84, 15.42, 38.62], [3.84, 1.64, 36.64], [1.92, 15.44, 36.64], [1.92, 15.75, 34.67], [1.92, 1.2, 34.67], [3.84, 15.42, 34.67], [3.84, 1.64, 32.69], [1.92, 15.44, 32.69], [1.92, 15.76, 30.74], [1.92, 1.22, 30.74], [3.84, 15.43, 30.73], [3.84, 1.58, 28.65], [1.92, 15.47, 28.77], [1.92, 15.75, 26.86], [1.92, 1.21, 26.77], [3.84, 15.48, 26.83]], "largest_force_eV_per_A": 0.047}, "run_times": ["structure search with the learned potential PET-MAD and D3 (160 atoms): 397 s on 16 vCPUs (AMD EPYC).", "r²SCAN+rVV10 potentials and edges of a bulk crystal in our DFT code, 2 runs (2 to 5 atoms): 3 to 4 s each on 16 vCPUs (AMD EPYC).", "HSE06 band edges of a bulk crystal in our DFT code, 2 runs (2 to 5 atoms): 8 to 10 s each on 16 vCPUs (AMD EPYC, Intel Xeon).", "r²SCAN+rVV10 relaxation of a slab in our DFT code, 5 runs (60 to 160 atoms): 23 to 549 s each on 16 vCPUs (AMD EPYC, Intel Xeon).", "r²SCAN+rVV10 single point of a slab in our DFT code, 5 runs (60 to 160 atoms): 38 to 281 s each on 16 vCPUs (AMD EPYC, Intel Xeon)."]}